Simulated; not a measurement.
{"formula": "Ti5Ru6Zn", "space_group": "Immm", "property": "Bader charges", "method": {"name": "r²SCAN, with Bader's analysis of the density", "program": "our DFT code", "known_error": "In our tests on over 100 crystals, our DFT code's and VASP's mean charges of an element differed by 0.01 e in the median, and by about 0.3 e at most, in perchlorates, where our DFT code's match a calculation with all the electrons."}, "notes": ["Sites are numbered by element in the order of the structure's list, and are given only where an element's atoms differ by 0.05 e or more.", "A Bader charge is not an oxidation state: in a salt it's usually smaller, and in an alloy it also counts how the atoms share the space.", "Our own script averages the atoms' charges, and gives any maximum of the density on a bond between two like atoms of a non-metal or metalloid to those atoms.", "Electrons between the atoms, as in an electride, count as an atom's unless the density has a maximum there."], "values": {"mean_charges_e": {"Ti": 1.44, "Ru": -1.23, "Zn": 0.18}, "charges_of_unlike_sites_e": {"Ru1": -1.19, "Ru2": -1.25}, "mean_basin_volumes_Å3": {"Ti": 9.0, "Ru": 18.9, "Zn": 11.6}}, "structure": {"cell": {"a": 4.316, "b": 6.129, "c": 12.885}, "sites": [["Ti", "2a", 0, 0, 0], ["Ti", "4i", 0, 0, 0.3412], ["Ti", "4j", 0.5, 0, 0.1686], ["Ru", "4h", 0, 0.2575, 0.5], ["Ru", "8l", 0, 0.2474, 0.1686], ["Zn", "2d", 0.5, 0, 0.5]], "relaxed_in": "r²SCAN", "starting_structure": "a guess, made by putting other elements into another crystal's structure, and relaxing or resizing it with learned potentials"}, "ground_state": {"method": "r²SCAN", "program": "our DFT code", "energy_above_hull_meV_per_atom": 0, "magnetic_order": "none"}, "run_times": {"this_property": ["Our DFT code, r²SCAN single point with Bader charges (12 atoms, 540 k-points): 14 s on 16 vCPUs (AMD EPYC)."]}}